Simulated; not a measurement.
{"material": "Fm-3m CaO(100) on Fm-3m GeTe(100)", "family": "junctions of semiconductors and insulators", "design": {"substrate": "GeTe Fm-3m", "film": "CaO", "fit": 1}, "method": "One abrupt interface between two stoichiometric slabs in vacuum, at 0 K, with the film strained to the substrate. Indices are on the axes of each space group's standard setting. Each crystal was relaxed beforehand in r²SCAN+rVV10 in VASP. The learned potential PET-MAD ranked its faces and endings, and with D3 chose the arrangement, and but for magnetic metals and some other magnets set the film's thinning and inner displacements and each slab's far face, which DFT holds as they are. r²SCAN+rVV10 in our DFT code (PAW, 480 eV, dipole correction) relaxed up to 6 Å on each side of the interface, and the same atoms of each slab alone, for up to three pairs of endings. The values are those of the pair with the highest work of separation less the cost of its two cuts, which is the potential's less what the bare slabs gain in DFT. Band edges are those of the unstrained bulk crystals in HSE06, plus any spin–orbit shift from r²SCAN in VASP, lined up by the atoms' potentials in each slab's middle, and followed to the interface along any field there.", "check_against_measurements": {"summary": "The valence offsets were compared with published measurements on 103 pairs, whatever face was measured, and the conduction offsets on 40, many of them derived from measured gaps. They were 0.91 and 0.93 eV off (root mean square). Half of the valence offsets were within 0.38 eV, but 19 missed by over 1 eV, and the worst by 3.9 eV. Sorted afterwards, those with a face that is said to be made neutral by a partly filled plane, or with a warning of a field, did no better than predicting no change, and those with a gap of over 6 eV were about 1.2 eV off. The work and the dipole are unchecked. About a fifth of the library was added after this comparison: most of its magnets, ordered alloys and semimetals, every crystal of over 24 atoms, and those with Pr, Nd or a noble gas.", "properties": {"valence offset": {"bar": "missed, with a mean error in a change of 0.92 eV, against a bar of 0.35 and 1.76 for predicting no change", "least_change_taken_as_resolved": "0.95 eV"}, "conduction offset": {"bar": "missed, with a mean error in a change of 0.70 eV, against a bar of 0.35 and 1.42 for predicting no change", "least_change_taken_as_resolved": "0.95 eV"}}}, "known_limit": "Our DFT code often warns that a k-mesh, which is shifted off Γ, lacks the crystal's symmetry. For 107 bulk crystals with that warning, the HSE06 gaps were within 0.1 eV of VASP's. Its effect on the slabs is untested.", "warnings": ["Spin–orbit coupling may close or invert GeTe's gap, which these edges don't allow for, so they may be out by a few tenths of an eV.", "Nothing tests how far the two crystals would react in time, or whether this interface could be grown. Other faces, endings or oxygen contents can give very different values."], "substrate": {"formula": "GeTe", "space_group": "Fm-3m", "lattice_lengths_A": [5.945, 5.945, 5.945], "face": "(100)", "cells_in_the_ending": 1, "outer_planes_before_relaxing": "GeTe, GeTe at 3.0 Å", "on_the_relaxed_bare_face": "each element's outermost atom lies at a depth of 0.0 Å for Te and 0.2 Å for Ge", "hse06_gap_eV": 0.28, "r2scan_rvv10_gap_without_spin_orbit_coupling_eV": 0.12, "spin_orbit_coupling_included": true, "bare_ionisation_energy_eV": 4.33, "bare_electron_affinity_eV": 4.04}, "film": {"formula": "CaO", "space_group": "Fm-3m", "lattice_lengths_A": [4.793, 4.793, 4.793], "face": "(100)", "cells_in_the_ending": 1, "outer_planes_before_relaxing": "CaO, CaO at 2.4 Å", "on_the_relaxed_bare_face": "each element's outermost atom lies at a depth of 0.0 Å for Ca and 0.0 Å for O", "note": "The lattice lengths are the unstrained crystal's, and the bare levels the strained film's.", "hse06_gap_eV": 5.31, "r2scan_rvv10_gap_without_spin_orbit_coupling_eV": 4.16, "spin_orbit_coupling_included": false, "bare_ionisation_energy_eV": 5.03, "bare_electron_affinity_eV": -0.29}, "fit": "8 cells of CaO(100) on 5 of GeTe(100), with [010] along [01-3], in 88.3 Å² and 208 atoms; the film is strained by −1.9% and −1.9% in the plane and +1.2% along its normal", "values": {"valence_offset_eV": -1.45, "conduction_offset_eV": 3.58, "work_of_separation_J_per_m2": 0.43, "shortest_distance_across_A": 3.26, "interface_dipole_eV": -0.75, "alignment": "straddling (type I), with the lower conduction edge in GeTe and the higher valence edge in GeTe"}, "standard_errors": {}, "definitions": {"valence_offset_eV": "The film's valence edge less the substrate's.", "conduction_offset_eV": "The film's conduction edge less the substrate's.", "work_of_separation_J_per_m2": "The energy to part the interface into two relaxed slabs, with the film still strained.", "shortest_distance_across_A": "The shortest distance between an atom of the substrate and one of the film.", "interface_dipole_eV": "How far joining raises the film's levels against the substrate's, from where a common vacuum level puts them."}, "search": ["the learned potential PET-MAD, with D3's dispersion, relaxed 32 placings, and has a work of separation of 0.55 J/m² for this one", "GeTe ends, before relaxing and in one cell of its face, in GeTe, GeTe at 3.0 Å", "CaO ends, before relaxing and in one cell of its face, in CaO, CaO at 2.4 Å"], "other_endings": [], "bonding": "shortest distance across 3.26 Å (Ca–Te, the film's atom first); contacts within 1.17 times their covalent radii and 0.7 Å of both atoms' shortest: Ca–Te 5.7 per nm² at 3.26–3.55 Å, Ca–Ge 1.1 per nm² at 3.42 Å", "structure": {"cell_A": [[4.204, 8.407, 0.0], [-8.407, 4.204, 0.0], [0.0, 0.0, 56.0]], "symbols": "Ge Te Ge Te Ge Te Ge Te Ge Te Ge Te Ge Te Ge Te Ge Te Ge Te Ge Te Ge Te Ge Te Ge Te Ge Te Ge Te Ge Te Ge Te Ge Te Ge Te Ge Te Ge Te Ge Te Ge Te Ge Te Ge Te Ge Te Ge Te Ge Te Ge Te Ge Te Ge Te Ge Te Ge Te Ge Te Ge Te Ge Te Ge Te Ge Te Ge Te Ca O Ca O Ca O Ca O Ca O Ca O Ca O Ca O Ca O Ca O Ca O Ca O Ca O Ca O Ca O Ca O Ca O Ca O Ca O Ca O Ca O Ca O Ca O Ca O Ca O Ca O Ca O Ca O Ca O Ca O Ca O Ca O Ca O Ca O Ca O Ca O Ca O Ca O Ca O Ca O Ca O Ca O Ca O Ca O Ca O Ca O Ca O Ca O Ca O Ca O Ca O Ca O Ca O Ca O Ca O Ca O Ca O Ca O Ca O Ca O Ca O Ca O Ca O Ca O", "substrate_atoms": 80, "positions_from_the_learned_potential_A": [[-2.1, 6.47, 7.68], [-4.2, 4.08, 7.5], [-4.21, 4.3, 10.34], [-2.1, 6.2, 10.46], [-2.1, 6.31, 13.48], [-4.2, 4.2, 13.48], [-4.2, 4.2, 16.45], [-2.1, 6.31, 16.45], [-2.1, 6.31, 19.43], [-4.2, 4.2, 19.43], [-4.2, 4.2, 22.4], [-2.1, 6.31, 22.4], [-2.1, 6.36, 25.45], [-4.2, 4.1, 25.42], [-4.19, 4.29, 28.18], [-2.1, 6.16, 28.33], [-2.1, 10.68, 7.68], [-4.2, 8.29, 7.5], [-4.21, 8.5, 10.34], [-2.1, 10.41, 10.46], [-2.1, 10.51, 13.48], [-4.2, 8.41, 13.48], [-4.2, 8.41, 16.45], [-2.1, 10.51, 16.45], [-2.1, 10.51, 19.43], [-4.2, 8.41, 19.43], [-4.2, 8.41, 22.4], [-2.1, 10.51, 22.4], [-2.09, 10.56, 25.46], [-4.2, 8.3, 25.47], [-4.19, 8.54, 28.19], [-2.08, 10.37, 28.33], [-6.3, 6.47, 7.68], [-4.2, 12.49, 7.5], [-0.0, 0.09, 10.34], [-6.3, 6.2, 10.46], [-6.31, 6.31, 13.48], [0.0, 0.0, 13.48], [0.0, 0.0, 16.45], [-6.31, 6.31, 16.45], [-6.31, 6.31, 19.43], [0.0, 0.0, 19.43], [0.0, 0.0, 22.4], [-6.31, 6.31, 22.4], [-6.32, 6.36, 25.47], [-4.19, 12.5, 25.46], [0.01, 0.14, 28.22], [-6.3, 6.16, 28.33], [2.1, 6.47, 7.68], [0.0, 4.08, 7.5], [-0.0, 4.3, 10.34], [2.1, 6.2, 10.46], [2.1, 6.31, 13.48], [0.0, 4.2, 13.48], [0.0, 4.2, 16.45], [2.1, 6.31, 16.45], [2.1, 6.31, 19.43], [0.0, 4.2, 19.43], [0.0, 4.2, 22.4], [2.1, 6.31, 22.4], [2.1, 6.38, 25.48], [0.01, 4.1, 25.44], [-0.02, 4.31, 28.21], [2.09, 6.16, 28.32], [-2.1, 2.27, 7.68], [0.0, 8.29, 7.5], [-0.0, 8.5, 10.34], [-2.1, 2.0, 10.46], [-2.1, 2.1, 13.48], [0.0, 8.41, 13.48], [0.0, 8.41, 16.45], [-2.1, 2.1, 16.45], [-2.1, 2.1, 19.43], [0.0, 8.41, 19.43], [0.0, 8.41, 22.4], [-2.1, 2.1, 22.4], [-2.09, 2.17, 25.4], [0.01, 8.31, 25.44], [0.03, 8.51, 28.2], [-2.1, 1.97, 28.29], [2.17, 5.24, 48.5], [0.07, 6.29, 48.46], [0.07, 6.29, 46.1], [2.17, 5.24, 46.09], [2.17, 5.24, 43.69], [0.07, 6.29, 43.69], [0.07, 6.29, 41.26], [2.17, 5.24, 41.26], [2.17, 5.24, 38.84], [0.07, 6.29, 38.84], [0.07, 6.29, 36.41], [2.17, 5.24, 36.41], [2.17, 5.24, 33.99], [0.07, 6.29, 34.03], [0.07, 6.3, 31.54], [2.17, 5.22, 31.69], [0.07, 1.04, 48.5], [-2.03, 2.09, 48.46], [-2.03, 2.09, 46.1], [0.07, 1.04, 46.09], [0.07, 1.04, 43.69], [-2.03, 2.09, 43.69], [-2.03, 2.09, 41.26], [0.07, 1.04, 41.26], [0.07, 1.04, 38.84], [-2.03, 2.09, 38.84], [-2.03, 2.09, 36.41], [0.07, 1.04, 36.41], [0.07, 1.03, 33.98], [-2.03, 2.09, 34.02], [-2.03, 2.09, 31.58], [0.07, 1.03, 31.65], [-5.18, 6.29, 48.5], [1.12, 3.14, 48.46], [1.12, 3.14, 46.1], [-5.18, 6.29, 46.09], [-5.18, 6.29, 43.69], [1.12, 3.14, 43.69], [1.12, 3.14, 41.26], [-5.18, 6.29, 41.26], [-5.18, 6.29, 38.84], [1.12, 3.14, 38.84], [1.12, 3.14, 36.41], [-5.18, 6.29, 36.41], [-5.18, 6.29, 33.99], [1.12, 3.13, 34.02], [1.13, 3.13, 31.56], [-5.17, 6.28, 31.7], [-2.03, 7.34, 48.5], [-4.13, 8.39, 48.46], [-4.13, 8.39, 46.1], [-2.03, 7.35, 46.09], [-2.03, 7.34, 43.69], [-4.13, 8.4, 43.69], [-4.13, 8.4, 41.26], [-2.03, 7.34, 41.26], [-2.03, 7.34, 38.84], [-4.13, 8.4, 38.84], [-4.13, 8.4, 36.41], [-2.03, 7.34, 36.41], [-2.03, 7.34, 33.99], [-4.13, 8.39, 34.04], [-4.13, 8.39, 31.61], [-2.03, 7.36, 31.7], [-3.08, 10.49, 48.5], [3.22, 7.34, 48.46], [3.22, 7.34, 46.1], [-3.08, 10.5, 46.09], [-3.08, 10.5, 43.69], [3.22, 7.34, 43.69], [3.22, 7.34, 41.26], [-3.08, 10.5, 41.26], [-3.08, 10.5, 38.84], [3.22, 7.34, 38.84], [3.22, 7.34, 36.41], [-3.08, 10.5, 36.41], [-3.09, 10.5, 33.99], [3.22, 7.35, 34.02], [3.21, 7.33, 31.55], [-3.1, 10.5, 31.7], [-4.13, 3.14, 48.5], [-6.23, 4.19, 48.46], [-6.23, 4.19, 46.1], [-4.13, 3.14, 46.09], [-4.13, 3.14, 43.69], [-6.23, 4.19, 43.69], [-6.23, 4.19, 41.26], [-4.13, 3.14, 41.26], [-4.13, 3.14, 38.84], [-6.23, 4.19, 38.84], [-6.23, 4.19, 36.41], [-4.13, 3.14, 36.41], [-4.13, 3.14, 33.98], [-6.24, 4.19, 34.02], [-6.23, 4.19, 31.55], [-4.14, 3.15, 31.67], [-0.98, 4.19, 48.5], [-3.08, 5.24, 48.46], [-3.08, 5.24, 46.1], [-0.98, 4.19, 46.09], [-0.98, 4.19, 43.69], [-3.08, 5.24, 43.69], [-3.08, 5.24, 41.26], [-0.98, 4.19, 41.26], [-0.98, 4.19, 38.84], [-3.08, 5.24, 38.84], [-3.08, 5.24, 36.41], [-0.98, 4.19, 36.41], [-0.98, 4.19, 33.98], [-3.08, 5.24, 34.03], [-3.07, 5.25, 31.57], [-0.97, 4.19, 31.66], [1.12, 8.39, 48.5], [-0.98, 9.44, 48.46], [-0.98, 9.45, 46.1], [1.12, 8.4, 46.09], [1.12, 8.4, 43.69], [-0.98, 9.45, 43.69], [-0.98, 9.45, 41.26], [1.12, 8.4, 41.26], [1.12, 8.4, 38.84], [-0.98, 9.45, 38.84], [-0.98, 9.45, 36.41], [1.12, 8.4, 36.41], [1.12, 8.39, 33.98], [-0.98, 9.45, 34.02], [-0.99, 9.45, 31.57], [1.11, 8.39, 31.66]], "relaxed_positions_A": [[-2.1, 6.47, 7.68], [-4.2, 4.08, 7.5], [-4.21, 4.3, 10.34], [-2.1, 6.2, 10.46], [-2.1, 6.31, 13.48], [-4.2, 4.2, 13.48], [-4.2, 4.2, 16.45], [-2.1, 6.31, 16.45], [-2.1, 6.31, 19.43], [-4.2, 4.2, 19.43], [-4.2, 4.2, 22.4], [-2.1, 6.31, 22.4], [-2.1, 6.39, 25.54], [-4.2, 4.15, 25.43], [-4.19, 4.31, 28.25], [-2.12, 6.26, 28.39], [-2.1, 10.68, 7.68], [-4.2, 8.29, 7.5], [-4.21, 8.5, 10.34], [-2.1, 10.41, 10.46], [-2.1, 10.51, 13.48], [-4.2, 8.41, 13.48], [-4.2, 8.41, 16.45], [-2.1, 10.51, 16.45], [-2.1, 10.51, 19.43], [-4.2, 8.41, 19.43], [-4.2, 8.41, 22.4], [-2.1, 10.51, 22.4], [-2.08, 10.61, 25.55], [-4.21, 8.36, 25.46], [-4.2, 8.61, 28.21], [-2.1, 10.47, 28.38], [-6.3, 6.47, 7.68], [-4.2, 12.49, 7.5], [-0.0, 0.09, 10.34], [-6.3, 6.2, 10.46], [-6.31, 6.31, 13.48], [0.0, 0.0, 13.48], [0.0, 0.0, 16.45], [-6.31, 6.31, 16.45], [-6.31, 6.31, 19.43], [0.0, 0.0, 19.43], [0.0, 0.0, 22.4], [-6.31, 6.31, 22.4], [-6.33, 6.4, 25.55], [-4.2, 12.56, 25.48], [0.03, 0.24, 28.35], [-6.29, 6.26, 28.39], [2.1, 6.47, 7.68], [0.0, 4.08, 7.5], [-0.0, 4.3, 10.34], [2.1, 6.2, 10.46], [2.1, 6.31, 13.48], [0.0, 4.2, 13.48], [0.0, 4.2, 16.45], [2.1, 6.31, 16.45], [2.1, 6.31, 19.43], [0.0, 4.2, 19.43], [0.0, 4.2, 22.4], [2.1, 6.31, 22.4], [2.1, 6.43, 25.56], [-0.01, 4.16, 25.45], [-0.07, 4.36, 28.3], [2.07, 6.25, 28.38], [-2.1, 2.27, 7.68], [0.0, 8.29, 7.5], [-0.0, 8.5, 10.34], [-2.1, 2.0, 10.46], [-2.1, 2.1, 13.48], [0.0, 8.41, 13.48], [0.0, 8.41, 16.45], [-2.1, 2.1, 16.45], [-2.1, 2.1, 19.43], [0.0, 8.41, 19.43], [0.0, 8.41, 22.4], [-2.1, 2.1, 22.4], [-2.08, 2.2, 25.45], [-0.01, 8.35, 25.45], [0.07, 8.55, 28.27], [-2.11, 2.07, 28.32], [2.17, 5.24, 48.47], [0.07, 6.29, 48.44], [0.07, 6.29, 46.08], [2.17, 5.24, 46.06], [2.17, 5.24, 43.67], [0.07, 6.29, 43.67], [0.07, 6.29, 41.24], [2.17, 5.24, 41.24], [2.17, 5.24, 38.81], [0.07, 6.29, 38.81], [0.07, 6.29, 36.39], [2.17, 5.24, 36.39], [2.17, 5.24, 33.98], [0.07, 6.29, 33.96], [0.07, 6.3, 31.57], [2.17, 5.23, 31.64], [0.07, 1.03, 48.47], [-2.03, 2.09, 48.44], [-2.03, 2.09, 46.08], [0.07, 1.04, 46.06], [0.07, 1.04, 43.67], [-2.03, 2.09, 43.67], [-2.03, 2.09, 41.24], [0.07, 1.04, 41.24], [0.07, 1.04, 38.81], [-2.03, 2.09, 38.81], [-2.03, 2.09, 36.39], [0.07, 1.04, 36.39], [0.07, 1.03, 33.97], [-2.03, 2.09, 33.95], [-2.04, 2.09, 31.57], [0.07, 1.02, 31.56], [-5.18, 6.29, 48.47], [1.12, 3.14, 48.44], [1.12, 3.14, 46.08], [-5.18, 6.29, 46.06], [-5.18, 6.29, 43.67], [1.12, 3.14, 43.67], [1.12, 3.14, 41.24], [-5.18, 6.29, 41.24], [-5.18, 6.29, 38.81], [1.12, 3.14, 38.81], [1.12, 3.14, 36.39], [-5.18, 6.29, 36.39], [-5.18, 6.29, 33.99], [1.12, 3.13, 33.96], [1.14, 3.14, 31.56], [-5.17, 6.28, 31.65], [-2.03, 7.34, 48.47], [-4.13, 8.39, 48.44], [-4.13, 8.39, 46.08], [-2.03, 7.34, 46.06], [-2.03, 7.34, 43.67], [-4.13, 8.39, 43.67], [-4.13, 8.39, 41.24], [-2.03, 7.34, 41.24], [-2.03, 7.34, 38.81], [-4.13, 8.39, 38.81], [-4.13, 8.39, 36.39], [-2.03, 7.34, 36.39], [-2.03, 7.34, 33.99], [-4.13, 8.39, 33.98], [-4.13, 8.39, 31.62], [-2.03, 7.36, 31.66], [-3.08, 10.49, 48.47], [3.22, 7.34, 48.44], [3.22, 7.34, 46.08], [-3.08, 10.5, 46.06], [-3.08, 10.5, 43.67], [3.22, 7.34, 43.67], [3.22, 7.34, 41.24], [-3.08, 10.5, 41.24], [-3.08, 10.5, 38.81], [3.22, 7.34, 38.81], [3.22, 7.34, 36.39], [-3.08, 10.5, 36.39], [-3.09, 10.5, 33.99], [3.22, 7.35, 33.96], [3.22, 7.32, 31.57], [-3.1, 10.49, 31.65], [-4.13, 3.14, 48.47], [-6.23, 4.19, 48.44], [-6.23, 4.19, 46.08], [-4.13, 3.14, 46.06], [-4.13, 3.14, 43.67], [-6.23, 4.19, 43.67], [-6.23, 4.19, 41.24], [-4.13, 3.14, 41.24], [-4.13, 3.14, 38.81], [-6.23, 4.19, 38.81], [-6.23, 4.19, 36.39], [-4.13, 3.14, 36.39], [-4.13, 3.14, 33.98], [-6.24, 4.19, 33.96], [-6.23, 4.18, 31.56], [-4.13, 3.16, 31.6], [-0.98, 4.19, 48.47], [-3.08, 5.24, 48.44], [-3.08, 5.24, 46.08], [-0.98, 4.19, 46.06], [-0.98, 4.19, 43.67], [-3.08, 5.24, 43.67], [-3.08, 5.24, 41.24], [-0.98, 4.19, 41.24], [-0.98, 4.19, 38.81], [-3.08, 5.24, 38.81], [-3.08, 5.24, 36.39], [-0.98, 4.19, 36.39], [-0.97, 4.19, 33.97], [-3.07, 5.24, 33.97], [-3.07, 5.25, 31.59], [-0.96, 4.19, 31.58], [1.12, 8.39, 48.47], [-0.98, 9.44, 48.44], [-0.98, 9.44, 46.08], [1.12, 8.39, 46.06], [1.12, 8.39, 43.67], [-0.98, 9.44, 43.67], [-0.98, 9.44, 41.24], [1.12, 8.39, 41.24], [1.12, 8.39, 38.81], [-0.98, 9.44, 38.81], [-0.98, 9.44, 36.39], [1.12, 8.39, 36.39], [1.12, 8.39, 33.97], [-0.98, 9.45, 33.97], [-1.0, 9.45, 31.59], [1.11, 8.4, 31.59]], "largest_force_eV_per_A": 0.057}, "run_times": ["structure search with the learned potential PET-MAD and D3 (208 atoms): 229 s on 16 vCPUs (AMD EPYC).", "r²SCAN+rVV10 potentials and edges of a bulk crystal in our DFT code, 2 runs (2 atoms): 3 to 4 s each on 16 vCPUs (AMD EPYC).", "HSE06 band edges of a bulk crystal in our DFT code, 2 runs (2 atoms): 5 to 9 s each on 16 vCPUs (AMD EPYC).", "r²SCAN+rVV10 relaxation of a slab in our DFT code, 3 runs (80 to 208 atoms): 65 to 1,313 s each on 16 vCPUs (AMD EPYC).", "r²SCAN+rVV10 single point of a slab in our DFT code, 3 runs (80 to 208 atoms): 28 to 255 s each on 16 vCPUs (AMD EPYC, Intel Xeon)."]}